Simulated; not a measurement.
{"reaction": "RhCl(PF3) + CH3OH → RhH(CH3O)Cl(PF3)", "what": "Oxidative addition in the gas: the metal inserts into the O–H bond of CH3OH.", "about": "One reaction of two uncharged molecules in the gas. The first is a precursor for atomic layer or chemical vapour deposition, a fragment of one or the product of its earlier exchanges, and the other a co-reactant, etchant, by-product or radical that it may meet. Such reactions run where doses overlap, and are only analogues of those on a surface. The reaction was listed by rule, so the same pair may react faster in another way, and its molecules may never have been made. Each is taken as a monomer, though some, such as BH3 and many of Al's, dimerise. Formulas show which atoms are joined, and no multiple bonds.", "method": {"program": "PySCF 2.15.1, in Gaussian basis sets with density fitting. Elements beyond Kr have scalar-relativistic core potentials, and lighter ones no relativity.", "search": "The learned potential OrbMol-v2 searched each molecule's shapes, conformers and spins. It sought the path from random guesses with the bonds half made, and by drawing the free molecules together, and followed each saddle down on both sides. Isomers of one complex are taken to interconvert freely.", "structures": "The lowest few forms of each molecule and the lowest path's saddles were relaxed in ωB97X-D3(BJ), in def2-TZVP with def2-SVP on C and H. So were that path's intermediates, and the reactants' complex and the deepest one where the potential binds them by over 34 kJ/mol, in one whole spin. That functional also gave the harmonic vibrations (by finite differences), the dipoles, the Mayer bond orders and the Hirshfeld charges, whose free atoms are spherical, spin-restricted Hartree–Fock ones.", "energies": "Single points on those structures in def2-TZVPD, with no counterpoise correction. ωB97M-V is the main method, and each molecule has the spin that is lowest in it. Open shells are unrestricted, and so is a singlet saddle, pair's complex or molecule with a partly filled d shell, where ωB97X-D3(BJ) finds that lower. Those states were tested for stability only in that functional, from which the others start. The d⁰ molecules of Cr, Ru and Os were tested too, unless a doubt says otherwise, but are taken as open shells only where all four functionals prefer that by 8 kJ/mol or more, since exact exchange favours it. Other singlet molecules are restricted and untested. r²SCAN has no exact exchange, and usually puts barriers too low. Spin–orbit coupling is left out, but for the levels of free O, OH and halogen atoms, which are from separate first-order PBE0 runs in our DFT code.", "CCSD(T)": "On restricted Hartree–Fock orbitals with a frozen core, in def2-TZVPP, plus MP2's change on going to def2-QZVPP. It isn't extrapolated to a complete basis. Transition metals' outer s and p shells, and the d shells of Ga to Br and In to I, are correlated in these valence bases with no counterpoise correction, which overbinds their saddles and complexes (by up to 26 kJ/mol, or 39%, in a few tests in MP2).", "thermal_terms": "Ideal gases at 1 bar, of rigid rotors with unscaled harmonic vibrations, each in one conformer. The entropy of modes under about 100 cm⁻¹ is damped by Grimme's formula. All the methods share these terms.", "rates": "Transition-state theory from the free reactants over each saddle, with Eckart's tunnelling. That is in series with their meeting, as hard spheres 5 Å across, and with the products' parting, by detailed balance with such a meeting (or for a single product, with its falling apart at kT/h). They're forward rates, in the limit of high pressure, with any complex in a steady state. An error of 10 kJ/mol changes one eightfold at 300 °C. The shared entropies' error can be tenfold too, and isn't in the spread."}, "known_errors": ["Against measurements on small molecules, ωB97M-V missed three of our five marks. Its reaction enthalpies are off by 7 kJ/mol on average (8%) in 27 cases with no transition metal, which passed, and by 20 (24%) in 14 with one, which missed. Its 16 rates of abstraction are off threefold on average, which passed. Its 12 other rates are off twentyfold, and their changes between like cases by 106%, which missed. The worst are its only two of transition metals: Ti(NMe2)4 with NH3 is ten million times too slow, for no known reason, and Fe(CO)4 with H2, which changes spin, 20,000 times too fast. Its 20 activation energies are off by 7 kJ/mol (42%), which missed. In that order CCSD(T), which lacks that Ti case, is off by 6%, 16%, elevenfold, eightfold and 21%. Four more cases have no calculated rate. Nearly all the rates are of silanes and germanes, and none is of Mo, W, Ru, Rh or Ir, nor of an exchange between centres, a silylation, an addition to an oxo or a transfer of O.", "In 47 random cases with a rate, most of them small, a separate search from other random starts gave one over ten times higher in 1 (2%), by 300,000 times, and over ten times lower in 2.", "DFT refines only the potential's lowest saddle for a stage, unless that fails. "], "molecules": {"RhCl(PF3)": {"spin": "triplet", "other_spins_over_it_kJ_mol": {"singlet, as one determinant that mixes spins (⟨S²⟩ is 0.83 in ωB97M-V), so the pure spin's gap can be twice this": {"ωB97M-V": 23.7, "PW6B95-D3(BJ)": 21.1, "PBE0-D3(BJ)": 24.2, "r²SCAN-D4": 28.0}}, "charges_e": ["Rh +0.35"], "dipole_D": 4.16, "symmetry_number": 3}, "CH3OH": {"spin": "singlet", "reacting_bonds": ["O–H 0.96 Å, order 0.98"], "charges_e": ["O -0.26"], "dipole_D": 1.78, "symmetry_number": 1}, "RhH(CH3O)Cl(PF3)": {"spin": "singlet", "reacting_bonds": ["Rh–O 1.89 Å, order 0.81", "Rh–H 1.50 Å, order 0.91"], "charges_e": ["Rh +0.39"], "dipole_D": 3.12, "symmetry_number": 1}}, "the_parted_bond_in_the_product": "O–H 2.58 Å, order 0.02", "reaction_enthalpy_at_298_K_kJ_mol": {"ωB97M-V": -26.3, "PW6B95-D3(BJ)": -33.1, "PBE0-D3(BJ)": -37.4, "r²SCAN-D4": -88.2, "CCSD(T)": -58.2, "range": "61.9 kJ/mol, 127% of their mean size", "signs": "agree"}, "of_which_zero_point_kJ_mol": -1.3, "reaction_entropy_at_298_K_J_mol_K": -169.0, "ωB97M-V_reaction_free_energy_at_1_bar_kJ_mol": {"100 °C": 37.2, "200 °C": 54.6, "300 °C": 71.7, "400 °C": 88.8}, "paths": [{"whole_spin": "singlet", "tries": 192, "path": "The lowest found. A lower one may exist.", "stages": [{"saddle_between": "the reactants' complex and the product, by descents in DFT", "imaginary_mode_cm-1": "1136i", "enthalpy_over_the_free_reactants_at_298_K_kJ_mol": {"ωB97M-V": 27.6, "PW6B95-D3(BJ)": 18.8, "PBE0-D3(BJ)": 14.5, "r²SCAN-D4": -34.0, "CCSD(T)": -12.9, "range": "61.6 kJ/mol, 286% of their mean size", "signs": "differ"}, "of_which_zero_point_kJ_mol": -7.1, "entropy_at_298_K_J_mol_K": -174.1, "parting": ["O–H 1.46 Å, order 0.28"], "forming": ["Rh–O 2.02 Å, order 0.55", "Rh–H 1.55 Å, order 0.68"], "other_bonds_between_the_two": ["Rh–C 2.54 Å, order 0.13"], "charge_on_the_first_reactants_atoms_e": 0.05, "structure_Å": "Rh 0.00 0.00 0.00; Cl 0.02 -0.05 2.27; F 3.02 0.25 0.76; P 1.85 0.96 0.05; F 2.52 1.29 -1.30; F 1.92 2.35 0.73; C -1.66 -0.75 -1.76; H -2.47 -0.15 -2.21; H -1.70 -1.79 -2.15; H -1.92 -0.83 -0.66; O -0.41 -0.14 -1.97; H 0.56 -0.86 -1.16"}]}, {"whole_spin": "triplet", "tries": 192, "path": "The lowest found. A lower one may exist.", "stages": [{"saddle_between": "the reactants' complex and the product, by descents in DFT", "imaginary_mode_cm-1": "1191i", "enthalpy_over_the_free_reactants_at_298_K_kJ_mol": {"ωB97M-V": 128.7, "PW6B95-D3(BJ)": 119.0, "PBE0-D3(BJ)": 111.5, "r²SCAN-D4": 63.6, "CCSD(T)": 109.2, "range": "65.1 kJ/mol, 61% of their mean size", "signs": "agree"}, "of_which_zero_point_kJ_mol": -10.9, "entropy_at_298_K_J_mol_K": -144.1, "parting": ["O–H 1.51 Å, order 0.28"], "forming": ["Rh–O 2.04 Å, order 0.53", "Rh–H 1.59 Å, order 0.63"], "charge_on_the_first_reactants_atoms_e": 0.06, "spin_on_them": 1.62, "structure_Å": "Rh 0.00 0.00 0.00; Cl 0.29 1.65 1.59; F 0.97 2.07 -2.19; P 1.46 0.86 -1.37; F 2.01 -0.03 -2.52; F 2.80 1.43 -0.84; C -2.94 -0.57 -0.44; H -3.66 -1.18 0.13; H -2.99 0.47 -0.06; H -3.22 -0.59 -1.50; O -1.66 -1.15 -0.23; H -0.80 -0.50 -1.28"}], "lowest_complexes_found": [{"what": "the reactants' complex", "enthalpy_over_the_free_reactants_at_298_K_kJ_mol": {"ωB97M-V": -68.8, "PW6B95-D3(BJ)": -64.7, "PBE0-D3(BJ)": -65.3, "r²SCAN-D4": -75.1, "range": "10.4 kJ/mol, 15% of their mean size", "signs": "agree"}, "entropy_at_298_K_J_mol_K": -136.3, "parting": ["O–H 0.97 Å, order 0.93"], "forming": ["Rh–O 2.43 Å, order 0.22", "Rh–H 2.60 Å, order 0.00"], "charge_on_the_first_reactants_atoms_e": -0.1, "spin_on_them": 1.93}]}], "rates": {"whole_spin": "singlet", "°C": [100, 200, 300, 400], "log10_rate_constant_cm3_per_molecule_and_s": {"ωB97M-V": [-19.0, -18.2, -17.6, -17.1], "PW6B95-D3(BJ)": [-17.8, -17.2, -16.8, -16.4], "PBE0-D3(BJ)": [-17.2, -16.8, -16.4, -16.1], "r²SCAN-D4": [-10.8, -11.6, -12.1, -12.5], "CCSD(T)": [-13.7, -14.0, -14.1, -14.1], "range": [8.2, 6.6, 5.5, 4.6]}, "ωB97M-V_log10_chance_per_collision": [-9.6, -8.9, -8.3, -7.9], "ωB97M-V_limited_at_300_°C_by": "a saddle", "ωB97M-V_tunnelling_factor_at_the_highest_saddle": [2.4, 1.7, 1.5, 1.3]}, "doubts": ["A single product has to lose its energy in collisions, so at a reactor's low pressure the rate can be far lower, or the product may fall apart in another way.", "Some of these results are doubtful; see the notes after them."], "notes_on_the_results": {"doubts": ["The rate is the singlet path's, which the reactants in their lowest spins can reach only by a change of spin. That crossing wasn't calculated, and can make it far slower.", "The triplet path, which the reactants enter with no crossing, gives a log10 rate constant of -25.4 at 300 °C in ωB97M-V, which is what would remain if they never crossed on the way in."]}, "run_times": ["search over shapes, conformers and spins, with the learned potential OrbMol-v2, 3 runs (6 to 12 atoms): 12 to 50 s each on 4 vCPUs (AMD EPYC, Intel Xeon).", "ωB97X-D3(BJ) relaxations and vibrations, and single points in four functionals, in PySCF (6 atoms): 1,642 s on 16 vCPUs (AMD EPYC).", "ωB97X-D3(BJ) relaxations and vibrations, and single points in four functionals, in PySCF (6 atoms): 31 s on 4 vCPUs (AMD EPYC).", "ωB97X-D3(BJ) relaxations and vibrations, and single points in four functionals, in PySCF (12 atoms): 1,932 s on 8 vCPUs (AMD EPYC).", "search for a reaction's path, with the learned potential OrbMol-v2, 4 runs (12 atoms): 178 to 393 s each on 16 vCPUs (AMD EPYC, Intel Xeon).", "ωB97X-D3(BJ) saddle search and vibrations, and single points in four functionals, in PySCF, 2 runs (12 atoms): 2,213 to 3,791 s each on 8 vCPUs (AMD EPYC).", "CCSD(T) in a triple-zeta basis, and MP2 in that and a quadruple-zeta one, in PySCF, 2 runs (12 atoms): 2,921 to 3,072 s each on 32 vCPUs (AMD EPYC).", "ωB97X-D3(BJ) relaxation of a complex, its vibrations, and single points in four functionals, in PySCF (12 atoms): 2,080 s on 8 vCPUs (AMD EPYC).", "CCSD(T) in PySCF, with no result as it passed its time limit: 24,004 s on 32 vCPUs (AMD EPYC).", "CCSD(T) in a triple-zeta basis, and MP2 in that and a quadruple-zeta one, in PySCF (12 atoms): 16,506 s on 60 vCPUs (AMD EPYC).", "CCSD(T) in a triple-zeta basis, and MP2 in that and a quadruple-zeta one, in PySCF (6 atoms): 2,657 s on 16 vCPUs (AMD EPYC).", "CCSD(T) in a triple-zeta basis, and MP2 in that and a quadruple-zeta one, in PySCF (6 atoms): 21 s on 4 vCPUs (AMD EPYC)."]}